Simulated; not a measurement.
{"formula": "CsAtF2", "space_group": "R-3m", "property": "Bader charges", "method": {"name": "r²SCAN, with Bader's analysis of the density", "program": "our DFT code", "known_error": "In our tests on over 100 crystals, our DFT code's and VASP's mean charges of an element differed by 0.01 e in the median, and by about 0.3 e at most, in perchlorates, where our DFT code's match a calculation with all the electrons."}, "notes": ["A Bader charge is not an oxidation state: in a salt it's usually smaller, and in an alloy it also counts how the atoms share the space.", "Our own script averages the atoms' charges, and gives any maximum of the density on a bond between two like atoms of a non-metal or metalloid to those atoms.", "The values leave out spin–orbit coupling.", "The remaining notes are on the crystal's structure and ground state.", "Nearly all the compounds of At from which the hull is built are copies of like elements' compounds, so a missing competing phase is likelier than usual.", "Spin–orbit coupling, left out unless a result names it, is strong in At. In our r²SCAN tests it raised four astatides' formation energies by 0.2 eV per At atom, lowered KAtF₄'s by as much, and narrowed the astatides' gaps by up to 0.9 eV.", "The gap of a halide in r²SCAN is typically 25 to 35% too narrow, by our tests.", "With spin–orbit coupling a gap in r²SCAN is usually too narrow, so it needn't be nearer the real one than the gap without."], "values": {"mean_charges_e": {"Cs": 0.93, "At": 0.59, "F": -0.76}, "mean_basin_volumes_Å3": {"Cs": 38.2, "At": 53.8, "F": 17.5}}, "structure": {"cell": {"a": 4.901, "c": 19.593}, "sites": [["Cs", "3a", 0, 0, 0], ["At", "3b", 0, 0, 0.5], ["F", "6c", 0, 0, 0.3882]], "relaxed_in": "r²SCAN", "starting_structure": "a guess, made by putting other elements into another crystal's structure, with its cell estimated from like compounds, by learned potentials and a fit to DFT's volumes"}, "ground_state": {"method": "r²SCAN", "program": "our DFT code", "energy_above_hull_meV_per_atom": 4, "magnetic_order": "none"}, "notes_on_the_results": {"notes": ["The basins leave out 7% of the cell, where the density is under 0.001 electrons per bohr³."]}, "run_times": {"this_property": ["Our DFT code, r²SCAN single point with Bader charges (4 atoms, 320 k-points): 12 s on 4 vCPUs (Intel Xeon)."]}}